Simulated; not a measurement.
{"formula": "Ba3HfIr2O9", "space_group": "P6_3/mmc", "property": "a calculation that gave no result", "of": {"calculation": "the Raman spectrum"}, "method": {"name": "the Raman spectrum, for the crystal as relaxed in r²SCAN", "program": "dft"}, "notes": ["The remaining notes are on the crystal's structure and ground state.", "The ground state's band edges weren't searched for again with spin–orbit coupling, so its gap with that may be too wide. The ground state's two gaps alone don't show whether spin–orbit coupling has inverted the bands."], "caution": "The crystal's structure or ground state is in some doubt; see the notes after the results.", "structure": {"cell": {"a": 5.799, "c": 14.275}, "sites": [["Ba", "2b", 0, 0, 0.25], ["Ba", "4f", "1/3", "2/3", 0.0935], ["Hf", "2a", 0, 0, 0], ["Ir", "4f", "1/3", "2/3", 0.6638], ["O", "6h", 0.506, 0.012, 0.25], ["O", "12k", 0.1695, 0.339, 0.5825]], "relaxed_in": "r²SCAN", "starting_structure": "a guess, made by putting other elements into another crystal's structure, and relaxing or resizing it with learned potentials"}, "ground_state": {"method": "r²SCAN", "program": "dft", "energy_above_hull_meV_per_atom": 0, "magnetic_order": "none"}, "notes_on_the_results": {"notes": ["It was stopped before it finished.", "The remaining notes are on the crystal's structure and ground state.", "The ground state's bands, in r²SCAN, touch or overlap only slightly, and that functional can close a real gap."]}, "run_times": {"this_calculation": ["r²SCAN DFPT Γ-point phonons with their ground state, unfinished (30 atoms, 324 k-points): 5.0 h on 16 vCPUs (Intel Xeon)."]}}